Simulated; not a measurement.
{"formula": "Y7Ni2Zn", "space_group": "P4/mbm", "property": "plasma frequency and Fermi velocity", "method": {"name": "r²SCAN", "program": "The DFT code and BoltzTraP2 26.3.1", "known_error": "In our tests on 28 metals, its plasma frequencies missed the measured ones by 13% in the median and were mostly too high, most of all in the magnets Fe and FeSn, at 1.7 and 2.6 times the measured."}, "notes": ["BoltzTraP2 interpolated the bands from 315 irreducible k-points. The sums over the Fermi surface are at 300 K, without spin–orbit coupling. The plasma frequency is Drude's, unscreened. All electrons are taken to have one mean free path λ, which isn't calculated. Correlations that make electrons heavier are left out.", "These are the figures of the magnetic order that is given, and can change much with that order."], "caution": "The crystal's structure or ground state is in some doubt; see the notes after the results.", "structure": {"cell": {"a": 11.915, "c": 3.617}, "sites": [["Y", "2c", 0, 0.5, 0.5], ["Y", "4g", 0.1844, 0.6844, 0], ["Y", "8j", 0.059, 0.2054, 0.5], ["Ni", "4g", 0.3661, 0.8661, 0], ["Zn", "2a", 0, 0, 0]], "relaxed_in": "r²SCAN", "starting_structure": "a guess, made by putting other elements into another crystal's structure, and relaxing or resizing it with learned potentials"}, "values": {"plasma_frequency_eV": 2.07, "rms_fermi_velocity_1e5_m_per_s": 1.94, "resistivity_times_mean_free_path_1e-16_ohm_m2": 25.4, "lowest_plasma_frequency_eV": 1.77, "highest_plasma_frequency_eV": 2.56, "resistivity_times_mean_free_path_along_best_axis_1e-16_ohm_m2": 17.8, "resistivity_times_mean_free_path_along_worst_axis_1e-16_ohm_m2": 32.3, "spin_polarisation_of_current_percent": -19}, "ground_state": {"method": "r²SCAN", "program": "dft", "energy_above_hull_meV_per_atom": 17, "magnetic_order": "ferromagnetic", "kind_of_order_is_decided_in_this_method": false}, "notes_on_the_results": {"notes": ["The plasma frequency is 1.77 eV in the ab plane and 2.56 along c, with a root mean square of 2.07.", "The resistivity times λ is 32.3 × 10⁻¹⁶ Ω m² in the ab plane and 17.8 along c, with a harmonic mean of 25.4.", "The mean plasma frequency is 1.32 eV for the majority spin and 1.59 eV for the minority spin, which add in squares. In these sums the two spins have 0.65 and 0.47 states per eV and atom, with root-mean-square velocities of 1.62 and 2.30 × 10⁵ m/s. With one relaxation time, the current's spin polarisation is 19%, in favour of the minority spin.", "The remaining notes are on the crystal's structure and ground state.", "The magnetic order is undecided, since the lowest states are too close to rank with confidence. DFT often gives a metal weak moments that the real one lacks, so this one's may not be real."]}, "run_times": {"this_property": ["r²SCAN single point with band energies, 7 runs (20 atoms, 162 k-points, spin-polarised): from 63 s (bands at 27 k-points) to 3.9 min (bands at 320 k-points) on 16 vCPUs (AMD EPYC), summing to 18 min.", "BoltzTraP2, band interpolation and Boltzmann transport, 4 runs (20 atoms): from 6 s (39 bands, 135 irreducible k-points) to 10 s (39 bands, 315 irreducible k-points) on 4 vCPUs (AMD EPYC), summing to 30 s.", "Together these used 4.8 vCPU-hours."]}}